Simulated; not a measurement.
{"material": "P3₁21 BiPO₄(10-10) on Fm-3m ZrO₂(111)", "family": "junctions of semiconductors and insulators", "design": {"substrate": "ZrO2 Fm-3m", "film": "BiPO4", "fit": 1}, "method": "One abrupt interface between two stoichiometric slabs in vacuum, at 0 K, with the film strained to the substrate. Indices are on the axes of each space group's standard setting. Each crystal was relaxed beforehand in r²SCAN+rVV10 in VASP. The learned potential PET-MAD ranked its faces and endings, and with D3 chose the arrangement, and but for magnetic metals and some other magnets set the film's thinning and inner displacements and each slab's far face, which DFT holds as they are. r²SCAN+rVV10 in our DFT code (PAW, 480 eV, dipole correction) relaxed up to 6 Å on each side of the interface, and the same atoms of each slab alone, for up to three pairs of endings. The values are those of the pair with the highest work of separation less the cost of its two cuts, which is the potential's less what the bare slabs gain in DFT. A further search with PET-MAD and D3 then tried BiPO₄(10-10) with further neutral cuts. Its best pair of endings was relaxed in the same way, with its next if that was within 0.5 J/m², unless the potential put them over 1.5 J/m² behind the first search's best. They're ranked against single points of the first search's leading pair on that build, whose relaxed bare substrate they use where they share it. In that ranking the cuts' costs are from the bare slabs' DFT energies. Any lead of under 0.4 J/m² then counts as a tie, as does one against a further pair that rests on the cost of a slab whose two faces are unlike. Band edges are those of the unstrained bulk crystals in HSE06, plus any spin–orbit shift, lined up by the atoms' potentials in each slab's middle, and followed to the interface along any field there. The spin–orbit shifts of BiPO₄ are HSE06's own, on that build. They're how far the whole zone's edges move, against the mean potential, when the coupling is turned on. The spin–orbit shifts of ZrO₂ are from r²SCAN in VASP.", "check_against_measurements": {"summary": "The valence offsets were compared with published measurements on 103 pairs, whatever face was measured, and the conduction offsets on 40, many of them derived from measured gaps. They were 0.91 and 0.93 eV off (root mean square). Half of the valence offsets were within 0.38 eV, but 19 missed by over 1 eV, and the worst by 3.9 eV. Sorted afterwards, those with a face that is said to be made neutral by a partly filled plane, or with a warning of a field, did no better than predicting no change, and those with a gap of over 6 eV were about 1.2 eV off. The work and the dipole are unchecked. About a fifth of the library was added after this comparison: most of its magnets, ordered alloys and semimetals, every crystal of over 24 atoms, and those with Pr, Nd or a noble gas.", "properties": {"valence offset": {"bar": "missed, with a mean error in a change of 0.92 eV, against a bar of 0.35 and 1.76 for predicting no change", "least_change_taken_as_resolved": "0.95 eV"}, "conduction offset": {"bar": "missed, with a mean error in a change of 0.70 eV, against a bar of 0.35 and 1.42 for predicting no change", "least_change_taken_as_resolved": "0.95 eV"}}}, "known_limit": "Our DFT code often warns that a k-mesh, which is shifted off Γ, lacks the crystal's symmetry. For 107 bulk crystals with that warning, the HSE06 gaps were within 0.1 eV of VASP's. Its effect on the slabs is untested.", "warnings": ["Nothing tests how far the two crystals would react in time, or whether this interface could be grown. Other faces, endings or oxygen contents can give very different values."], "caution": "Some of these results are doubtful; see the notes after them.", "substrate": {"formula": "ZrO2", "space_group": "Fm-3m", "lattice_lengths_A": [5.081, 5.081, 5.081], "face": "(111)", "cells_in_the_ending": 1, "outer_planes_before_relaxing": "O, Zr at 0.7 Å, O at 1.5 Å, O at 2.9 Å", "on_the_relaxed_bare_face": "each element's outermost atom lies at a depth of 0.0 Å for O and 0.8 Å for Zr", "hse06_gap_eV": 5.0, "r2scan_rvv10_gap_without_spin_orbit_coupling_eV": 3.88, "spin_orbit_coupling_included": true, "bare_ionisation_energy_eV": 7.86, "bare_electron_affinity_eV": 2.86}, "film": {"formula": "BiPO4", "space_group": "P3_121", "lattice_lengths_A": [6.953, 6.953, 6.444], "face": "(10-10)", "cells_in_the_ending": 1, "outer_planes_before_relaxing": "O, O₂ at 0.9 Å, BiP at 1.3 Å, BiO₂ at 1.6 Å", "on_the_relaxed_bare_face": "each element's outermost atom lies at a depth of 0.0 Å for O, 1.1 Å for P and 1.3 Å for Bi", "note": "The lattice lengths are the unstrained crystal's, and the bare levels the strained film's.", "hse06_gap_eV": 4.91, "r2scan_rvv10_gap_without_spin_orbit_coupling_eV": 4.89, "spin_orbit_coupling_included": true, "bare_ionisation_energy_eV": 8.73, "bare_electron_affinity_eV": 3.82}, "fit": "1 cell of BiPO₄(10-10) on 4 of ZrO₂(111), with [0001] along [1-21], in 44.7 Å² and 138 atoms; the film is strained by +3.3% and −3.4% in the plane and +0.2% along its normal", "values": {"valence_offset_eV": -0.33, "conduction_offset_eV": -0.41, "work_of_separation_J_per_m2": 1.28, "shortest_distance_across_A": 2.15, "interface_dipole_eV": 0.55, "alignment": "staggered (type II), with the lower conduction edge in BiPO₄ and the higher valence edge in ZrO₂"}, "standard_errors": {"work_of_separation_J_per_m2": 0.08, "valence_offset_eV": 0.05, "conduction_offset_eV": 0.05, "interface_dipole_eV": 0.03}, "definitions": {"valence_offset_eV": "The film's valence edge less the substrate's.", "conduction_offset_eV": "The film's conduction edge less the substrate's.", "work_of_separation_J_per_m2": "The energy to part the interface into two relaxed slabs, with the film still strained.", "shortest_distance_across_A": "The shortest distance between an atom of the substrate and one of the film.", "interface_dipole_eV": "How far joining raises the film's levels against the substrate's, from where a common vacuum level puts them.", "standard_errors": "Rough allowances for tied endings, a field in a slab, charge in r²SCAN's bands or a semimetal's gap on the k-mesh. They aren't statistical, and leave out the method's own error."}, "search": ["the learned potential PET-MAD, with D3's dispersion, relaxed 32 placings in its first search and 32 more in its further one, and has a work of separation of 1.29 J/m² for the reported placing", "ZrO₂ ends, before relaxing and in one cell of its face, in O, Zr at 0.7 Å, O at 1.5 Å, O at 2.9 Å", "BiPO₄ ends, before relaxing and in one cell of its face, in O, O₂ at 0.9 Å, BiP at 1.3 Å, BiO₂ at 1.6 Å", "BiPO₄ is chiral, and the search may have laid it in either hand"], "other_endings": ["in the same DFT with BiPO₄ ending in O₂, BiP at 0.9 Å, O₂ at 1.8 Å, O at 2.4 Å, which ranks 0.16 J/m² behind: valence offset −0.43 eV, conduction offset −0.52 eV, dipole +0.49 eV and work of separation 1.11 J/m², with a bare ionisation energy of 8.78 eV for BiPO₄ and Bi–O nearest across (its joined cell's furthest atom, of O, moved 0.82 Å)", "in the same functional, on the earlier build, with BiPO₄ ending in O, BiO at 0.8 Å, PO at 1.3 Å, O at 2.4 Å (the cut goes through a plane of Bi₂PO₂, and leaves it partly filled, with BiPO), which ranks 0.63 J/m² behind: valence offset −1.22 eV, conduction offset −1.31 eV, dipole −0.40 eV and work of separation 1.11 J/m², with a bare ionisation energy of 8.71 eV for BiPO₄ and Bi–O nearest across (its joined cell's furthest atom, of O, moved 1.38 Å; less sure, for a rearranged joined cell)"], "bonding": "shortest distance across 2.15 Å (O–Zr, the film's atom first); contacts within 1.17 times their covalent radii and 0.7 Å of both atoms' shortest: O–Zr 4.5 per nm² at 2.15–2.16 Å, Bi–O 2.2 per nm² at 2.20 Å", "structure": {"cell_A": [[0.0, 6.223, 0.0], [-7.185, 0.0, 0.0], [0.0, 0.0, 51.2]], "symbols": "O Zr O O Zr O O Zr O O Zr O O Zr O O Zr O O Zr O O Zr O O Zr O O Zr O O Zr O O Zr O O Zr O O Zr O O Zr O O Zr O O Zr O O Zr O O Zr O O Zr O O Zr O O Zr O O Zr O O Zr O O Zr O O Zr O O Zr O O Zr O O O Bi P O O O O O P Bi O O Bi P O O O O O Bi P O O O O O P Bi O O Bi P O O O O O Bi P O O O O O P Bi O O Bi P O O O", "substrate_atoms": 84, "positions_from_the_learned_potential_A": [[-3.59, 2.07, 6.72], [-3.59, 6.21, 7.52], [-1.79, 1.04, 8.26], [-3.59, 6.22, 9.67], [-1.8, 1.03, 10.41], [-3.59, 2.07, 11.14], [-1.8, 1.04, 12.61], [-3.59, 2.07, 13.34], [-3.59, 0.0, 14.08], [-3.59, 2.07, 15.54], [-3.59, 0.0, 16.28], [-1.8, 1.04, 17.01], [-3.59, 0.0, 18.48], [-1.8, 1.04, 19.21], [-3.59, 2.07, 19.94], [-1.79, 0.99, 21.35], [-3.63, 2.1, 22.15], [-3.64, 0.17, 22.98], [-3.84, 2.21, 24.67], [-3.57, 0.02, 25.1], [-1.77, 0.94, 25.51], [-5.39, 5.19, 6.72], [-5.39, 3.1, 7.52], [-3.59, 4.15, 8.26], [-5.39, 3.11, 9.67], [-3.6, 4.15, 10.41], [-5.39, 5.18, 11.14], [-3.59, 4.15, 12.61], [-5.39, 5.19, 13.34], [-5.39, 3.11, 14.08], [-5.39, 5.19, 15.54], [-5.39, 3.11, 16.28], [-3.59, 4.15, 17.01], [-5.39, 3.11, 18.48], [-3.59, 4.15, 19.21], [-5.39, 5.19, 19.94], [-3.52, 4.24, 21.47], [-5.38, 5.19, 22.14], [-5.37, 3.1, 22.64], [-5.34, 5.07, 24.28], [-5.43, 3.34, 25.36], [-3.43, 4.42, 26.06], [-7.18, 2.07, 6.72], [-0.0, 6.21, 7.52], [-5.39, 1.04, 8.26], [-7.18, 6.22, 9.67], [-5.39, 1.03, 10.41], [-7.18, 2.07, 11.14], [-5.39, 1.04, 12.61], [0.0, 2.07, 13.34], [-0.0, 0.0, 14.08], [0.0, 2.07, 15.54], [-0.0, 0.0, 16.28], [-5.39, 1.04, 17.01], [-0.0, 0.0, 18.48], [-5.39, 1.04, 19.21], [0.0, 2.07, 19.94], [-5.4, 0.97, 21.36], [-7.15, 2.12, 22.18], [-7.15, 0.11, 22.95], [-6.94, 2.22, 24.52], [-0.03, 0.0, 25.01], [-5.51, 0.48, 26.22], [-1.79, 5.19, 6.72], [-1.8, 3.1, 7.52], [-7.18, 4.15, 8.26], [-1.8, 3.11, 9.67], [-0.0, 4.15, 10.41], [-1.8, 5.18, 11.14], [-0.0, 4.15, 12.61], [-1.8, 5.19, 13.34], [-1.8, 3.11, 14.08], [-1.8, 5.19, 15.54], [-1.8, 3.11, 16.28], [-0.0, 4.15, 17.01], [-1.8, 3.11, 18.48], [0.0, 4.15, 19.21], [-1.8, 5.19, 19.94], [-0.08, 4.21, 21.48], [-1.8, 5.3, 22.11], [-1.82, 2.78, 23.01], [-1.87, 5.04, 24.15], [-1.81, 3.16, 25.13], [-0.15, 4.41, 25.9], [-2.58, 0.83, 44.32], [-4.15, 4.97, 44.48], [-3.6, 2.82, 43.41], [-3.43, 6.0, 43.63], [-4.43, 0.69, 42.8], [-2.6, 5.09, 42.63], [-5.44, 3.02, 42.13], [-2.53, 2.76, 41.41], [-7.11, 4.72, 41.22], [-5.86, 3.87, 40.91], [-5.68, 0.71, 40.73], [-1.15, 0.8, 40.62], [-4.75, 4.85, 40.51], [-2.09, 4.96, 40.48], [-2.28, 1.77, 40.23], [-3.52, 0.91, 39.97], [-6.12, 2.86, 39.78], [-1.91, 2.64, 39.03], [-6.16, 0.57, 38.49], [-0.73, 4.94, 38.36], [-0.15, 2.82, 37.58], [-7.03, 5.92, 37.57], [-0.75, 0.69, 36.81], [-6.15, 5.05, 36.66], [-1.88, 2.98, 36.11], [-6.13, 2.75, 35.36], [-3.55, 4.69, 35.19], [-2.29, 3.85, 34.91], [-2.09, 0.74, 34.67], [-4.75, 0.78, 34.55], [-1.17, 4.85, 34.56], [-5.69, 4.88, 34.44], [-5.88, 1.76, 34.2], [-7.13, 0.9, 33.92], [-2.51, 2.86, 33.76], [-5.5, 2.64, 33.0], [-2.57, 0.57, 32.46], [-4.32, 4.94, 32.33], [-3.73, 2.74, 31.57], [-3.41, 5.88, 31.54], [-4.24, 0.63, 30.69], [-2.48, 4.99, 30.7], [-5.42, 2.86, 29.93], [-2.39, 2.65, 29.49], [-6.92, 4.63, 28.9], [-5.63, 3.83, 28.78], [-5.51, 0.69, 28.41], [-0.95, 0.74, 28.58], [-4.5, 4.85, 28.69], [-2.03, 4.78, 28.48], [-2.07, 1.73, 28.3], [-3.3, 0.91, 27.84], [-5.59, 2.95, 27.48], [-1.62, 2.76, 27.25]], "relaxed_positions_A": [[-3.59, 2.07, 6.72], [-3.59, 6.21, 7.52], [-1.79, 1.04, 8.26], [-3.59, 6.22, 9.67], [-1.8, 1.03, 10.41], [-3.59, 2.07, 11.14], [-1.8, 1.04, 12.61], [-3.59, 2.07, 13.34], [-3.59, 0.0, 14.08], [-3.59, 2.07, 15.54], [-3.59, 0.0, 16.28], [-1.8, 1.04, 17.01], [-3.59, 0.0, 18.48], [-1.8, 1.04, 19.21], [-3.59, 2.07, 19.94], [-1.8, 0.98, 21.35], [-3.63, 2.1, 22.15], [-3.63, 0.17, 22.99], [-3.84, 2.23, 24.69], [-3.58, 0.02, 25.11], [-1.77, 0.93, 25.51], [-5.39, 5.19, 6.72], [-5.39, 3.1, 7.52], [-3.59, 4.15, 8.26], [-5.39, 3.11, 9.67], [-3.6, 4.15, 10.41], [-5.39, 5.18, 11.14], [-3.59, 4.15, 12.61], [-5.39, 5.19, 13.34], [-5.39, 3.11, 14.08], [-5.39, 5.19, 15.54], [-5.39, 3.11, 16.28], [-3.59, 4.15, 17.01], [-5.39, 3.11, 18.48], [-3.59, 4.15, 19.21], [-5.39, 5.19, 19.94], [-3.52, 4.24, 21.47], [-5.38, 5.19, 22.14], [-5.37, 3.09, 22.65], [-5.34, 5.06, 24.29], [-5.43, 3.34, 25.39], [-3.43, 4.45, 26.09], [-7.18, 2.07, 6.72], [-0.0, 6.21, 7.52], [-5.39, 1.04, 8.26], [-7.18, 6.22, 9.67], [-5.39, 1.03, 10.41], [-7.18, 2.07, 11.14], [-5.39, 1.04, 12.61], [0.0, 2.07, 13.34], [0.0, 0.0, 14.08], [0.0, 2.07, 15.54], [0.0, 0.0, 16.28], [-5.39, 1.04, 17.01], [0.0, 0.0, 18.48], [-5.39, 1.04, 19.21], [0.0, 2.07, 19.94], [-5.39, 0.96, 21.36], [-7.15, 2.11, 22.18], [-7.16, 0.11, 22.95], [-6.95, 2.24, 24.53], [-0.03, 0.0, 25.02], [-5.52, 0.5, 26.23], [-1.79, 5.19, 6.72], [-1.8, 3.1, 7.52], [-7.18, 4.15, 8.26], [-1.8, 3.11, 9.67], [-0.0, 4.15, 10.41], [-1.8, 5.18, 11.14], [0.0, 4.15, 12.61], [-1.8, 5.19, 13.34], [-1.8, 3.11, 14.08], [-1.8, 5.19, 15.54], [-1.8, 3.11, 16.28], [0.0, 4.15, 17.01], [-1.8, 3.11, 18.48], [0.0, 4.15, 19.21], [-1.8, 5.19, 19.94], [-0.07, 4.22, 21.49], [-1.8, 5.29, 22.11], [-1.82, 2.8, 23.0], [-1.87, 5.03, 24.16], [-1.81, 3.15, 25.12], [-0.14, 4.42, 25.93], [-2.56, 0.83, 44.33], [-4.13, 4.96, 44.49], [-3.58, 2.82, 43.42], [-3.41, 5.99, 43.64], [-4.41, 0.68, 42.81], [-2.58, 5.09, 42.64], [-5.42, 3.02, 42.14], [-2.51, 2.75, 41.42], [-7.09, 4.71, 41.23], [-5.84, 3.86, 40.92], [-5.66, 0.71, 40.74], [-1.13, 0.8, 40.63], [-4.73, 4.84, 40.52], [-2.07, 4.95, 40.49], [-2.26, 1.76, 40.25], [-3.5, 0.9, 39.98], [-6.1, 2.86, 39.79], [-1.89, 2.63, 39.05], [-6.14, 0.56, 38.5], [-0.71, 4.93, 38.38], [-0.13, 2.81, 37.59], [-7.01, 5.92, 37.59], [-0.73, 0.68, 36.82], [-6.13, 5.05, 36.68], [-1.86, 2.98, 36.12], [-6.11, 2.74, 35.37], [-3.53, 4.68, 35.2], [-2.27, 3.85, 34.92], [-2.07, 0.73, 34.69], [-4.73, 0.77, 34.57], [-1.15, 4.84, 34.57], [-5.67, 4.87, 34.46], [-5.86, 1.75, 34.22], [-7.11, 0.9, 33.93], [-2.49, 2.86, 33.77], [-5.48, 2.63, 33.01], [-2.55, 0.56, 32.47], [-4.3, 4.93, 32.34], [-3.72, 2.74, 31.57], [-3.39, 5.88, 31.55], [-4.22, 0.63, 30.7], [-2.46, 4.98, 30.7], [-5.42, 2.87, 29.97], [-2.4, 2.64, 29.47], [-6.92, 4.63, 28.92], [-5.64, 3.83, 28.81], [-5.52, 0.69, 28.42], [-0.94, 0.74, 28.55], [-4.49, 4.85, 28.71], [-2.04, 4.78, 28.47], [-2.07, 1.73, 28.28], [-3.3, 0.9, 27.82], [-5.59, 2.95, 27.52], [-1.62, 2.77, 27.23]], "largest_force_eV_per_A": 0.026}, "notes_on_the_results": {"warnings": ["Another arrangement ties with the reported one, so its values could have come first.", "The comparison with measurements was made on an earlier build than this pair's runs, and wasn't repeated on theirs.", "The comparison with measurements had no search of the whole zone, and took every spin–orbit shift from r²SCAN, so it doesn't test how the edges of BiPO₄ are found here."]}, "run_times": ["structure search with the learned potential PET-MAD and D3 (138 atoms): 663 s on 16 vCPUs (AMD EPYC).", "r²SCAN+rVV10 potentials and edges of a bulk crystal in our DFT code, 2 runs (3 to 18 atoms): 3 to 7 s each on 16 vCPUs (AMD EPYC).", "HSE06 band edges of a bulk crystal in our DFT code, 2 runs (3 to 18 atoms): 7 to 23 s each on 16 vCPUs (AMD EPYC, Intel Xeon).", "r²SCAN+rVV10 relaxation of a slab in our DFT code, 3 runs (54 to 138 atoms): 52 to 854 s each on 16 vCPUs (Intel Xeon).", "r²SCAN+rVV10 single point of a slab in our DFT code, 3 runs (54 to 138 atoms): 47 to 245 s each on 16 vCPUs (Intel Xeon).", "structure search with the learned potential PET-MAD and D3 (138 atoms): 495 s on 16 vCPUs (AMD EPYC).", "r²SCAN+rVV10 single point of a slab in our DFT code, 3 runs (138 atoms): 133 to 262 s each on 16 vCPUs (AMD EPYC, Intel Xeon).", "r²SCAN+rVV10 single point of a slab in our DFT code, 4 runs (54 to 84 atoms): 35 to 108 s each on 8 vCPUs (AMD EPYC, Intel Xeon).", "potentials and band edges of a bulk crystal in our DFT code, in r²SCAN+rVV10, 2 runs (3 to 18 atoms): 5 to 7 s each on 16 vCPUs (AMD EPYC).", "r²SCAN+rVV10 relaxation of a slab in our DFT code, 2 runs (138 atoms): 380 to 609 s each on 16 vCPUs (Intel Xeon).", "r²SCAN+rVV10 relaxation of a slab in our DFT code, 2 runs (54 atoms): 210 to 247 s each on 8 vCPUs (Intel Xeon).", "energies of bare slabs, with their faces cut and relaxed, in the learned potential PET-MAD with D3, 2 runs (54 atoms): 65 to 67 s each on 4 vCPUs (AMD EPYC).", "HSE06 band edges of ZrO₂, at listed points and over the zone, in our DFT code (3 atoms): 10 s on 16 vCPUs (Intel Xeon).", "HSE06 band edges of BiPO₄, at listed points and over the zone, in our DFT code (18 atoms): 28 s on 16 vCPUs (AMD EPYC).", "HSE06 band edges of BiPO₄ over the zone, without and with spin–orbit coupling, each started from r²SCAN, in our DFT code (18 atoms): 442 s on 16 vCPUs (Intel Xeon)."]}